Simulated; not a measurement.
{"formula": "SrCaB2O5", "space_group": "Pbca", "property": "Bader charges", "method": {"name": "r²SCAN, with Bader's analysis of the density", "program": "our DFT code", "known_error": "In our tests on over 100 crystals, our DFT code's and VASP's mean charges of an element differed by 0.01 e in the median, and by about 0.3 e at most, in perchlorates, where our DFT code's match a calculation with all the electrons."}, "notes": ["Sites are numbered by element in the order of the structure's list, and are given only where an element's atoms differ by 0.05 e or more.", "A Bader charge is not an oxidation state: in a salt it's usually smaller, and in an alloy it also counts how the atoms share the space.", "Our own script averages the atoms' charges, and gives any maximum of the density on a bond between two like atoms of a non-metal or metalloid to those atoms.", "The remaining notes are on the crystal's structure and ground state.", "The gap in r²SCAN is typically 20 to 30% too narrow, by our tests."], "structure": {"cell": {"a": 5.86, "b": 12.705, "c": 12.147}, "sites": [["Sr", "8c", 0.1131, 0.0845, 0.1205], ["Ca", "8c", 0.122, 0.2377, 0.868], ["B", "8c", 0.1188, 0.1756, 0.6108], ["B", "8c", 0.1236, 0.5128, 0.8793], ["O", "8c", 0.0032, 0.7298, 0.8124], ["O", "8c", 0.0879, 0.066, 0.6017], ["O", "8c", 0.1071, 0.0831, 0.3307], ["O", "8c", 0.1779, 0.0591, 0.911], ["O", "8c", 0.2271, 0.7249, 0.5447]], "relaxed_in": "r²SCAN", "starting_structure": "a guess, made by putting other elements into another crystal's structure, and relaxing or resizing it with learned potentials"}, "values": {"mean_charges_e": {"Sr": 1.67, "Ca": 1.62, "B": 2.41, "O": -1.62}, "charges_of_unlike_sites_e": {"O1": -1.6, "O2": -1.66, "O3": -1.62, "O4": -1.61, "O5": -1.61}, "mean_basin_volumes_Å3": {"Sr": 17.3, "Ca": 11.5, "B": 1.6, "O": 16.2}}, "ground_state": {"method": "r²SCAN", "program": "our DFT code", "energy_above_hull_meV_per_atom": 0, "magnetic_order": "none"}, "run_times": {"this_property": ["Our DFT code, r²SCAN single point with Bader charges (72 atoms, 63 k-points): 54 s on 16 vCPUs (AMD EPYC)."]}}